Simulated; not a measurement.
{"formula": "Ra2OsO5(OH)", "space_group": "Cm", "property": "orbital make-up of the electronic states", "method": {"name": "r²SCAN, with Löwdin's projections of the states", "program": "our DFT code", "known_error": "In our tests on 61 crystals, our DFT code and VASP agreed within 0.05 eV on a centre and 1 point on a share nine times in ten, but another choice of orbitals often changes a share by 10 to 60% of itself, and typically moves a centre by 0.1 eV, or by 0.3 for an early metal's d and 0.7 for a metal's p."}, "notes": ["Our DFT code projects the states on free atoms' orbitals, made orthogonal by Löwdin's method, and our own script averages over energy, so counts and shares are approximate.", "A shell's centre is the mean energy of the middle 80% of its filled states, over all its element's atoms, and its marks are the means around their 10% and 90% points. Its count includes its share of the bonds, so a formally empty shell has one too.", "What a shell has below the lowest energy that is counted, as in the 2s bands of N, O and F, is left out, so its count can be short.", "Energies are from the valence-band top, and states are counted down to −12 eV. A shell may have gaps between its marks, so its centre is a mean and needn't be a level. Weight in a distant band can pull a mark far out, and the centre too.", "The shares of the highest filled and the lowest empty state are means over any states that are degenerate with them. Those within 0.3 eV can differ, since a flatter band nearby can outweigh that state.", "The rest of the states lies in shells that aren't named, such as most elements' outer s, or in no orbital, as between the atoms. Most metals' empty p shells aren't projected on, so their neighbours' counts and shares take in part of that weight.", "The empty d shell of Ra is projected on for the shares, and not for the counts.", "The d shell of Ra is wide enough to take in part of the neighbours' states, so its weight in the filled states can be too high.", "These states are calculated without spin–orbit coupling, which would split Os 5d.", "The remaining notes are on the crystal's structure and ground state.", "Nearly all the compounds of Ra from which the hull is built are copies of like elements' compounds, so a missing competing phase is likelier than usual.", "The magnetic orders were compared without spin–orbit coupling, which is strong on Os, and can change which is lowest.", "r²SCAN can choose the wrong magnetic order, or give one to a crystal that really has none."], "caution": "The crystal's structure or ground state is in some doubt; see the notes after the results.", "values": {"filled_shells": {"Os 5d": {"electrons_per_atom": 4.9, "centre_eV": -6.32, "lower_mark_eV": -7.5, "upper_mark_eV": -2.9}, "O 2p": {"electrons_per_atom": 5.0, "centre_eV": -3.62, "lower_mark_eV": -6.9, "upper_mark_eV": -1.9}, "H 1s": {"electrons_per_atom": 0.3, "centre_eV": -6.95, "lower_mark_eV": -8.6, "upper_mark_eV": -4.6}}, "shares_within_0.3_eV_of_the_valence_band_top_percent": {"O 2p": 48, "Os 5d": 43, "Ra 6d": 5, "the rest": 4}, "shares_within_0.3_eV_of_the_conduction_band_bottom_percent": {"Os 5d": 47, "O 2p": 42, "Ra 6d": 6, "the rest": 5}, "shares_of_the_highest_filled_state_percent": {"O 2p": 49, "Os 5d": 44, "Ra 6d": 5, "the rest": 2}, "shares_of_the_lowest_empty_state_percent": {"Os 5d": 49, "O 2p": 36, "Ra 6d": 10, "the rest": 4}}, "structure": {"cell": {"a": 8.192, "b": 9.224, "c": 5.617, "beta": 133.07}, "sites": [["Ra", "4b", 0, 0.2374, 0], ["Os", "2a", 0.5005, 0, 0.5011], ["O", "2a", 0.1921, 0, 0.4102], ["O", "2a", 0.2818, 0, 0.0585], ["O", "2a", 0.6238, 0, 0.9148], ["O", "2a", 0.7449, 0, 0.5556], ["O", "4b", 0.4959, 0.2068, 0.4991], ["H", "2a", 0.1996, 0, 0.5897]], "relaxed_in": "r²SCAN", "starting_structure": "a guess, made by putting other elements into another crystal's structure, with its cell estimated from like compounds, by learned potentials and a fit to DFT's volumes"}, "ground_state": {"method": "r²SCAN", "program": "our DFT code", "energy_above_hull_meV_per_atom": 0, "magnetic_order": "antiferromagnetic"}, "notes_on_the_results": {"notes": ["The remaining notes are on the crystal's structure and ground state.", "Without a U, the gap in r²SCAN of a compound with moments on an open d shell can be several times too narrow."]}, "run_times": {"this_property": ["Our DFT code, r²SCAN single point with density of states, 2 runs (20 atoms, 100 k-points, 567-point k-mesh for the density of states, spin-polarised): 2.5 to 3.4 min each on 16 vCPUs (Intel Xeon).", "Of these, the runs added for the analysis of the shells (methods run: r²SCAN) used 54 vCPU-minutes.", "Of these, the runs added for the analysis of the band edges (methods run: r²SCAN) used 41 vCPU-minutes.", "A calculation may also rest on runs that weren't added for it."]}}